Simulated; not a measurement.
{"reaction": "Ir(EtCp)(cod) + OH → Ir(cyclo[C(CHCH3)CHCHCHCH])(cod) + H2O", "what": "Abstraction in the gas: OH takes H from C.", "abbreviations": {"EtCp": "ethylcyclopentadienyl, C7H9", "cod": "1,5-cyclooctadiene, C8H12"}, "about": "One reaction of two uncharged molecules in the gas. The first is a precursor for atomic layer or chemical vapour deposition, a fragment of one or the product of its earlier exchanges, and the other a co-reactant, etchant, by-product or radical that it may meet. Such reactions run where doses overlap, and are only analogues of those on a surface. The reaction was listed by rule, so the same pair may react faster in another way, and its molecules may never have been made. Each is taken as a monomer, though some, such as BH3 and many of Al's, dimerise. Formulas show which atoms are joined, and no multiple bonds.", "method": {"program": "PySCF 2.15.1, in Gaussian basis sets with density fitting. Elements beyond Kr have scalar-relativistic core potentials, and lighter ones no relativity.", "search": "The learned potential OrbMol-v2 searched each molecule's shapes, conformers and spins. It sought the path from random guesses with the bonds half made, and by drawing the free molecules together, and followed each saddle down on both sides. Isomers of one complex are taken to interconvert freely.", "structures": "The lowest few forms of each molecule and the lowest path's saddles were relaxed in ωB97X-D3(BJ), in def2-TZVP with def2-SVP on C and H. So were that path's intermediates, and the reactants' complex and the deepest one where the potential binds them by over 34 kJ/mol, in one whole spin. That functional also gave the harmonic vibrations (by finite differences), the dipoles, the Mayer bond orders and the Hirshfeld charges, whose free atoms are spherical, spin-restricted Hartree–Fock ones.", "energies": "Single points on those structures in def2-TZVPD, with no counterpoise correction. ωB97M-V is the main method, and each molecule has the spin that is lowest in it. Open shells are unrestricted, and so is a singlet saddle, pair's complex or molecule with a partly filled d shell, where ωB97X-D3(BJ) finds that lower. Those states were tested for stability only in that functional, from which the others start. The d⁰ molecules of Cr, Ru and Os were tested too, unless a doubt says otherwise, but are taken as open shells only where all four functionals prefer that by 8 kJ/mol or more, since exact exchange favours it. Other singlet molecules are restricted and untested. r²SCAN has no exact exchange, and usually puts barriers too low. Spin–orbit coupling is left out, but for the levels of free O, OH and halogen atoms, which are from separate first-order PBE0 runs in our DFT code.", "thermal_terms": "Ideal gases at 1 bar, of rigid rotors with unscaled harmonic vibrations, each in one conformer. The entropy of modes under about 100 cm⁻¹ is damped by Grimme's formula. All the methods share these terms.", "rates": "Transition-state theory from the free reactants over each saddle, with Eckart's tunnelling. That is in series with their meeting, as hard spheres 5 Å across, and with the products' parting, by detailed balance with such a meeting (or for a single product, with its falling apart at kT/h). They're forward rates, in the limit of high pressure, with any complex in a steady state. An error of 10 kJ/mol changes one eightfold at 300 °C. The shared entropies' error can be tenfold too, and isn't in the spread."}, "known_errors": ["Against measurements on small molecules, ωB97M-V missed three of our five marks. Its reaction enthalpies are off by 7 kJ/mol on average (8%) in 27 cases with no transition metal, which passed, and by 20 (24%) in 14 with one, which missed. Its 16 rates of abstraction are off threefold on average, which passed. Its 12 other rates are off twentyfold, and their changes between like cases by 106%, which missed. The worst are its only two of transition metals: Ti(NMe2)4 with NH3 is ten million times too slow, for no known reason, and Fe(CO)4 with H2, which changes spin, 20,000 times too fast. Its 20 activation energies are off by 7 kJ/mol (42%), which missed. In that order CCSD(T), which lacks that Ti case, is off by 6%, 16%, elevenfold, eightfold and 21%. Four more cases have no calculated rate. Nearly all the rates are of silanes and germanes, and none is of Mo, W, Ru, Rh or Ir, nor of an exchange between centres, a silylation, an addition to an oxo or a transfer of O.", "In 47 random cases with a rate, most of them small, a separate search from other random starts gave one over ten times higher in 1 (2%), by 300,000 times, and over ten times lower in 2.", "DFT refines only the potential's lowest saddle for a stage, unless that fails. "], "molecules": {"Ir(EtCp)(cod)": {"spin": "singlet", "reacting_bonds": ["C–H 1.10 Å, order 0.93"], "charges_e": ["Ir +0.19", "C -0.07"], "dipole_D": 1.19, "symmetry_number": 1}, "OH": {"spin": "doublet", "dipole_D": 1.75, "symmetry_number": 1}, "Ir(cyclo[C(CHCH3)CHCHCHCH])(cod)": {"spin": "doublet", "charges_e": ["Ir +0.19"], "dipole_D": 0.73, "symmetry_number": 1}, "H2O": {"spin": "singlet", "reacting_bonds": ["O–H 0.96 Å, order 1.00"], "dipole_D": 2.05, "symmetry_number": 2}}, "reaction_enthalpy_at_298_K_kJ_mol": {"ωB97M-V": -112.9, "PW6B95-D3(BJ)": -121.0, "PBE0-D3(BJ)": -121.0, "r²SCAN-D4": -130.8, "range": "17.9 kJ/mol, 15% of their mean size", "signs": "agree"}, "of_which_zero_point_kJ_mol": -4.3, "reaction_entropy_at_298_K_J_mol_K": 17.2, "ωB97M-V_reaction_free_energy_at_1_bar_kJ_mol": {"100 °C": -119.3, "200 °C": -120.9, "300 °C": -122.6, "400 °C": -124.3}, "paths": [{"whole_spin": "doublet", "tries": 224, "path": "The lowest found. A lower one may exist.", "stages": [{"saddle_between": "the reactants' complex and the products' complex, by descents in DFT", "imaginary_mode_cm-1": "630i", "enthalpy_over_the_free_reactants_at_298_K_kJ_mol": {"ωB97M-V": -17.4, "PW6B95-D3(BJ)": -27.8, "PBE0-D3(BJ)": -32.1, "r²SCAN-D4": -48.2, "range": "30.8 kJ/mol, 98% of their mean size", "signs": "agree"}, "of_which_zero_point_kJ_mol": -2.9, "entropy_at_298_K_J_mol_K": -144.1, "parting": ["C–H 1.18 Å, order 0.72"], "forming": ["O–H 1.40 Å, order 0.31"], "charge_on_the_first_reactants_atoms_e": 0.13, "spin_on_them": 0.33, "structure_Å": "Ir 0.00 0.00 0.00; C 3.97 -2.42 -0.77; H 3.98 -3.22 -0.02; H 4.46 -2.80 -1.69; H 4.57 -1.58 -0.39; C 2.54 -1.98 -1.06; H 1.94 -2.78 -1.53; H 2.60 -1.14 -1.89; C 1.81 -1.40 0.11; C 2.13 -0.19 0.78; H 2.93 0.50 0.50; C 1.20 -0.01 1.86; H 1.20 0.82 2.57; C 0.32 -1.14 1.90; H -0.46 -1.34 2.63; C 0.67 -1.97 0.78; H 0.20 -2.91 0.51; C -0.07 2.02 -0.57; H 0.75 2.60 -0.11; C -1.19 1.71 0.27; H -1.12 2.07 1.31; C -2.61 1.61 -0.27; H -3.32 2.00 0.48; H -2.72 2.27 -1.15; C -2.97 0.16 -0.62; H -3.72 0.11 -1.43; H -3.43 -0.32 0.26; C -1.73 -0.65 -0.98; H -1.87 -1.73 -0.88; C -0.76 -0.23 -1.96; H -0.24 -1.04 -2.49; C -0.91 1.06 -2.76; H -0.48 0.91 -3.77; H -1.98 1.28 -2.92; C -0.20 2.24 -2.07; H -0.71 3.20 -2.28; H 0.82 2.35 -2.49; O 2.54 0.09 -2.56; H 1.77 0.36 -2.02"}], "lowest_complexes_found": [{"what": "the reactants' complex", "enthalpy_over_the_free_reactants_at_298_K_kJ_mol": {"ωB97M-V": -89.8, "PW6B95-D3(BJ)": -100.7, "PBE0-D3(BJ)": -104.5, "r²SCAN-D4": -140.1, "range": "50.3 kJ/mol, 46% of their mean size", "signs": "agree"}, "entropy_at_298_K_J_mol_K": -146.7, "parting": ["C–H 1.10 Å, order 0.94"], "forming": ["O–H 4.24 Å, order 0.00"], "other_bonds_between_the_two": ["Ir–O 1.96 Å, order 0.91"], "charge_on_the_first_reactants_atoms_e": 0.26, "spin_on_them": 0.9}]}], "rates": {"°C": [100, 200, 300, 400], "log10_rate_constant_cm3_per_molecule_and_s": {"ωB97M-V": [-11.5, -11.9, -12.1, -12.2], "PW6B95-D3(BJ)": [-10.1, -10.7, -11.1, -11.4], "PBE0-D3(BJ)": [-9.7, -10.3, -10.8, -11.1], "r²SCAN-D4": [-9.3, -9.3, -9.5, -9.9], "range": [2.2, 2.6, 2.6, 2.3]}, "ωB97M-V_log10_chance_per_collision": [-2.3, -2.7, -2.9, -3.1], "ωB97M-V_limited_at_300_°C_by": "a saddle", "ωB97M-V_tunnelling_factor_at_the_highest_saddle": [1.0, 1.0, 1.0, 1.0]}, "doubts": ["Some of these results are doubtful; see the notes after them."], "notes_on_the_results": {"doubts": ["Its highest saddle lies below the free reactants in electronic energy, where transition-state theory overstates the rate. No barrier was sought on the way into the complex before it."]}, "run_times": ["search over shapes, conformers and spins, with the learned potential OrbMol-v2, 2 runs (36 to 37 atoms): 278 to 317 s each on 16 vCPUs (AMD EPYC).", "ωB97X-D3(BJ) relaxations and vibrations, and single points in four functionals, in PySCF, 2 runs (36 to 37 atoms): 11,325 to 19,555 s each on 16 vCPUs (AMD EPYC).", "search over shapes, conformers and spins, with the learned potential OrbMol-v2, 2 runs (2 to 3 atoms): 9 to 13 s each on 4 vCPUs (Intel Xeon).", "ωB97X-D3(BJ) relaxations and vibrations, and single points in four functionals, in PySCF, 2 runs (2 to 3 atoms): 7 to 18 s each on 4 vCPUs (AMD EPYC).", "search for a reaction's path, with the learned potential OrbMol-v2, 2 runs (39 atoms): 1,867 to 2,352 s each on 16 vCPUs (AMD EPYC).", "ωB97X-D3(BJ) saddle search and vibrations, and single points in four functionals, in PySCF (39 atoms): 27,815 s on 16 vCPUs (AMD EPYC).", "ωB97X-D3(BJ) relaxation of a complex, its vibrations, and single points in four functionals, in PySCF (39 atoms): 16,850 s on 16 vCPUs (AMD EPYC)."]}